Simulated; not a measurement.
{"material": "P6₃/mmc Tc(0001) on R-3m YOF(0001)", "family": "metals on semiconductors and insulators", "design": {"substrate": "YOF", "film": "Tc", "fit": 1}, "method": "One abrupt interface between two stoichiometric slabs in vacuum, at 0 K, with the film strained to the substrate. Indices are on the axes of each space group's standard setting. Each crystal was relaxed beforehand in r²SCAN+rVV10 in VASP. The learned potential PET-MAD ranked its faces and endings, and with D3 chose the arrangement, and but for magnetic metals and some other magnets set the film's thinning and inner displacements and each slab's far face, which DFT holds as they are. r²SCAN+rVV10 in our DFT code (PAW, 480 eV, dipole correction) relaxed up to 6 Å on each side of the interface, and the same atoms of each slab alone, for up to three pairs of endings. The values are those of the pair with the highest work of separation less the cost of its two cuts, which is the potential's less what the bare slabs gain in DFT. Band edges are those of the unstrained bulk crystals in HSE06, plus any spin–orbit shift from r²SCAN in VASP, lined up by the atoms' potentials in each slab's middle, and followed to the interface along any field there.", "check_against_measurements": {"summary": "The barriers were compared with published measurements on 249 pairs, whatever face was measured and with a pair's two barriers related by its measured gap, and were 0.45 eV off for electrons and 0.53 for holes (root mean square), with the largest misses on wide gaps. Their differences between two substrates under one metal beat predicting none, though for electrons only narrowly without the gaps of over 5 eV, but those between two metals on one substrate didn't: they were 0.44 eV off against 0.38, though 70% of those measured at 0.2 eV or more had the right sign. The works were compared with those of 62 pairs, mostly from liquid drops on ceramics or glass and then raised by 28% (the median by which the solid metals' calculated surface energies exceed their liquids' measured surface tensions), and were 0.76 J/m² too high on average, most of all on nitrides, SiC and diamond, and their differences were worse than predicting none (1.04 against 0.54 J/m²). The dipole is unchecked. Where two metals' barriers were calculated to differ by 0.65 eV or more, the measured difference was typically a third of that, so a ranking of metals is the calculation's, and may not hold in real contacts. The 25 electron barriers that were calculated at 0.6 eV or less, with 1.5 eV or more for holes, were 0.5 eV too low on average. About a fifth of the library was added after this comparison: most of its magnets, ordered alloys and semimetals, every crystal of over 24 atoms, and those with Pr, Nd or a noble gas. Eleven electron barriers with those metals, seven of them Cr's, were then 0.77 eV off, or 0.43 without Cr on BN, which was 2.2 eV too low. Three more were stopped unfinished.", "properties": {"electron barrier": {"bar": "missed, with an error in a change of substrate of 0.63 eV, against a bar of 0.40 and 1.31 for predicting no change", "least_change_taken_as_resolved": "0.65 eV"}, "hole barrier": {"bar": "missed, with an error in a change of substrate of 0.80 eV, against a bar of 0.40 and 1.71 for predicting no change", "least_change_taken_as_resolved": "0.8 eV"}}, "failed": {"a barrier's change between two metals on one substrate": "an error of 0.44 eV, against a bar of 0.40 and 0.38 for predicting no change", "work of separation": "an error in a change of 1.04 J/m², against a bar of 0.45 and 0.54 for predicting no change"}}, "known_limit": "Against measurements of liquid metals on crystals with a gap, this method's works of separation did worse than predicting no change. They are those of ideal, clean faces, and can be many times the measured ones, above all on diamond, SiC and nitrides. Our DFT code often warns that a k-mesh, which is shifted off Γ, lacks the crystal's symmetry. For 107 bulk crystals with that warning, the HSE06 gaps were within 0.1 eV of VASP's. Its effect on the slabs is untested.", "warnings": ["Nothing tests how far the two crystals would react in time, or whether this interface could be grown. Other faces, endings or oxygen contents can give very different values."], "substrate": {"formula": "YOF", "space_group": "R-3m", "lattice_lengths_A": [3.786, 3.786, 18.832], "face": "(0001)", "cells_in_the_ending": 1, "outer_planes_before_relaxing": "F, Y at 1.0 Å, O at 1.6 Å", "on_the_relaxed_bare_face": "each element's outermost atom lies at a depth of 0.0 Å for F, 1.1 Å for Y and 1.6 Å for O", "hse06_gap_eV": 6.66, "r2scan_rvv10_gap_without_spin_orbit_coupling_eV": 5.47, "spin_orbit_coupling_included": true, "bare_ionisation_energy_eV": 7.53, "bare_electron_affinity_eV": 0.87}, "film": {"formula": "Tc", "space_group": "P6_3/mmc", "lattice_lengths_A": [2.733, 2.733, 4.377], "face": "(0001)", "cells_in_the_ending": 1, "outer_planes_before_relaxing": "Tc, Tc at 2.2 Å", "note": "The lattice lengths are the unstrained crystal's, and the bare levels the strained film's.", "bare_work_function_eV": 4.59}, "fit": "7 cells of Tc(0001) on 4 of YOF(0001), with [1-540] along [1-210], in 49.7 Å² and 114 atoms; the film is strained by +4.7% and +4.7% in the plane and −2.8% along its normal", "values": {"electron_barrier_eV": 2.66, "hole_barrier_eV": 4.0, "work_of_separation_J_per_m2": 0.68, "shortest_distance_across_A": 2.35, "interface_dipole_eV": 1.06}, "standard_errors": {}, "definitions": {"electron_barrier_eV": "The substrate's conduction edge less the Fermi level.", "hole_barrier_eV": "The Fermi level less the substrate's valence edge.", "work_of_separation_J_per_m2": "The energy to part the interface into two relaxed slabs, with the film still strained.", "shortest_distance_across_A": "The shortest distance between an atom of the substrate and one of the film.", "interface_dipole_eV": "How far joining raises the film's levels against the substrate's, from where a common vacuum level puts them."}, "search": ["the learned potential PET-MAD, with D3's dispersion, relaxed 32 placings, and has a work of separation of 1.06 J/m² for this one", "YOF ends, before relaxing and in one cell of its face, in F, Y at 1.0 Å, O at 1.6 Å", "Tc ends, before relaxing and in one cell of its face, in Tc, Tc at 2.2 Å"], "other_endings": [], "bonding": "shortest distance across 2.35 Å (Tc–F, the film's atom first); contacts within 1.17 times their covalent radii and 0.7 Å of both atoms' shortest: Tc–F 4.0 per nm² at 2.35–2.36 Å, Tc–Y 4.0 per nm² at 3.49–3.55 Å", "structure": {"cell_A": [[7.572, 0.0, 0.0], [-3.786, 6.558, 0.0], [0.0, 0.0, 43.2]], "symbols": "F Y O O Y F F Y O O Y F F Y O O Y F F Y O O Y F F Y O O Y F F Y O O Y F F Y O O Y F F Y O O Y F F Y O O Y F F Y O O Y F F Y O O Y F F Y O O Y F Tc Tc Tc Tc Tc Tc Tc Tc Tc Tc Tc Tc Tc Tc Tc Tc Tc Tc Tc Tc Tc Tc Tc Tc Tc Tc Tc Tc Tc Tc Tc Tc Tc Tc Tc Tc Tc Tc Tc Tc Tc Tc", "substrate_atoms": 72, "positions_from_the_learned_potential_A": [[1.9, 1.1, 6.55], [0.0, 2.19, 7.61], [0.0, 0.0, 8.18], [0.0, 2.19, 9.87], [5.68, 3.28, 10.43], [1.89, 1.09, 11.49], [1.89, 3.28, 12.85], [1.89, 1.09, 13.89], [0.0, 2.19, 14.45], [1.89, 1.09, 16.16], [0.0, 2.19, 16.72], [0.0, 0.0, 17.77], [0.0, 2.19, 19.17], [5.68, 3.28, 20.17], [1.9, 1.09, 20.76], [1.86, 3.3, 22.46], [1.89, 1.1, 22.98], [0.01, 2.09, 24.05], [0.0, 4.38, 6.55], [-1.89, 5.46, 7.61], [-1.89, 3.28, 8.18], [-1.89, 5.47, 9.87], [7.57, 0.0, 10.43], [0.0, 4.37, 11.49], [-0.0, 6.56, 12.85], [0.0, 4.37, 13.89], [-1.89, 5.46, 14.45], [-0.0, 4.37, 16.16], [-1.89, 5.46, 16.72], [-1.89, 3.28, 17.77], [-1.9, 5.47, 19.17], [3.79, 6.55, 20.17], [-0.02, 4.38, 20.76], [0.03, 6.56, 22.48], [-0.01, 4.39, 23.0], [-1.87, 5.55, 24.05], [5.68, 1.1, 6.55], [3.79, 2.19, 7.61], [3.79, 0.0, 8.18], [3.79, 2.19, 9.87], [1.89, 3.28, 10.43], [5.68, 1.09, 11.49], [5.68, 3.28, 12.85], [5.68, 1.09, 13.89], [3.79, 2.19, 14.45], [5.68, 1.09, 16.16], [3.79, 2.19, 16.72], [3.79, 0.0, 17.77], [3.78, 2.19, 19.16], [1.88, 3.28, 20.17], [5.68, 1.11, 20.76], [5.68, 3.28, 22.51], [5.7, 1.08, 22.99], [3.66, 2.22, 24.08], [3.79, 4.38, 6.55], [1.89, 5.46, 7.61], [1.89, 3.28, 8.18], [1.89, 5.47, 9.87], [3.79, 0.0, 10.43], [3.79, 4.37, 11.49], [3.79, 6.56, 12.85], [3.79, 4.37, 13.89], [1.89, 5.46, 14.45], [3.79, 4.37, 16.16], [1.89, 5.46, 16.72], [1.89, 3.28, 17.77], [1.89, 5.47, 19.18], [3.79, 0.0, 20.17], [3.79, 4.35, 20.76], [3.78, 6.54, 22.44], [3.78, 4.36, 22.99], [1.98, 5.46, 24.14], [3.29, 0.84, 36.65], [2.74, 2.4, 34.66], [3.28, 0.83, 32.52], [2.74, 2.4, 30.42], [3.25, 0.85, 28.23], [2.87, 2.42, 26.2], [1.13, 2.71, 36.65], [0.58, 4.28, 34.66], [1.12, 2.71, 32.52], [0.58, 4.25, 30.43], [1.14, 2.67, 28.24], [0.66, 4.27, 26.34], [-3.2, 6.46, 36.65], [0.04, 1.46, 34.66], [-3.21, 6.46, 32.52], [0.04, 1.45, 30.42], [-3.18, 6.47, 28.2], [0.02, 1.56, 26.2], [-1.04, 4.59, 36.65], [-1.58, 6.15, 34.66], [-1.04, 4.58, 32.52], [-1.59, 6.15, 30.43], [-1.03, 4.6, 28.26], [-1.6, 6.04, 26.2], [5.99, 1.78, 36.65], [5.45, 3.34, 34.66], [5.99, 1.77, 32.52], [5.44, 3.33, 30.42], [6.01, 1.77, 28.24], [5.46, 3.34, 26.28], [1.67, 5.52, 36.65], [4.91, 0.53, 34.66], [1.66, 5.52, 32.52], [4.89, 0.54, 30.43], [1.68, 5.53, 28.33], [4.86, 0.46, 26.33], [3.83, 3.65, 36.65], [3.29, 5.21, 34.66], [3.82, 3.65, 32.52], [3.31, 5.21, 30.43], [3.82, 3.67, 28.23], [3.18, 5.28, 26.27]], "relaxed_positions_A": [[1.9, 1.1, 6.55], [0.0, 2.19, 7.61], [0.0, 0.0, 8.18], [0.0, 2.19, 9.87], [5.68, 3.28, 10.43], [1.89, 1.09, 11.49], [1.89, 3.28, 12.85], [1.89, 1.09, 13.89], [0.0, 2.19, 14.45], [1.89, 1.09, 16.16], [0.0, 2.19, 16.72], [0.0, 0.0, 17.77], [-0.0, 2.19, 19.13], [5.67, 3.28, 20.18], [1.89, 1.09, 20.73], [1.86, 3.29, 22.42], [1.89, 1.1, 22.99], [0.0, 2.1, 24.0], [0.0, 4.38, 6.55], [-1.89, 5.46, 7.61], [-1.89, 3.28, 8.18], [-1.89, 5.47, 9.87], [7.57, 0.0, 10.43], [0.0, 4.37, 11.49], [0.0, 6.56, 12.85], [0.0, 4.37, 13.89], [-1.89, 5.46, 14.45], [0.0, 4.37, 16.16], [-1.89, 5.46, 16.72], [-1.89, 3.28, 17.77], [-1.9, 5.47, 19.12], [3.79, 6.56, 20.17], [-0.02, 4.38, 20.73], [0.02, 6.56, 22.42], [-0.01, 4.39, 22.99], [-1.86, 5.54, 24.0], [5.68, 1.1, 6.55], [3.79, 2.19, 7.61], [3.79, 0.0, 8.18], [3.79, 2.19, 9.87], [1.89, 3.28, 10.43], [5.68, 1.09, 11.49], [5.68, 3.28, 12.85], [5.68, 1.09, 13.89], [3.79, 2.19, 14.45], [5.68, 1.09, 16.16], [3.79, 2.19, 16.72], [3.79, 0.0, 17.77], [3.78, 2.19, 19.12], [1.88, 3.28, 20.17], [5.68, 1.1, 20.73], [5.67, 3.28, 22.46], [5.69, 1.09, 22.99], [3.69, 2.21, 24.01], [3.79, 4.38, 6.55], [1.89, 5.46, 7.61], [1.89, 3.28, 8.18], [1.89, 5.47, 9.87], [3.79, 0.0, 10.43], [3.79, 4.37, 11.49], [3.79, 6.56, 12.85], [3.79, 4.37, 13.89], [1.89, 5.46, 14.45], [3.79, 4.37, 16.16], [1.89, 5.46, 16.72], [1.89, 3.28, 17.77], [1.89, 5.47, 19.13], [3.78, 0.01, 20.17], [3.78, 4.36, 20.73], [3.78, 6.54, 22.4], [3.77, 4.37, 22.99], [1.92, 5.46, 24.02], [3.34, 0.84, 36.69], [2.79, 2.4, 34.7], [3.33, 0.84, 32.56], [2.78, 2.38, 30.53], [3.29, 0.84, 28.3], [2.88, 2.4, 26.3], [1.17, 2.72, 36.69], [0.63, 4.28, 34.7], [1.17, 2.71, 32.56], [0.6, 4.25, 30.54], [1.16, 2.66, 28.3], [0.71, 4.25, 26.4], [-3.16, 6.46, 36.69], [0.09, 1.47, 34.7], [-3.16, 6.46, 32.56], [0.07, 1.45, 30.53], [-3.13, 6.46, 28.28], [0.05, 1.53, 26.28], [-0.99, 4.59, 36.69], [-1.54, 6.15, 34.7], [-1.0, 4.58, 32.56], [-1.55, 6.13, 30.53], [-1.0, 4.58, 28.32], [-1.56, 6.03, 26.28], [6.04, 1.78, 36.69], [5.5, 3.34, 34.7], [6.03, 1.77, 32.56], [5.48, 3.31, 30.53], [6.05, 1.76, 28.32], [5.49, 3.33, 26.38], [1.71, 5.53, 36.69], [4.96, 0.53, 34.7], [1.71, 5.52, 32.56], [4.94, 0.52, 30.54], [1.71, 5.53, 28.36], [4.9, 0.45, 26.39], [3.88, 3.65, 36.69], [3.33, 5.21, 34.7], [3.87, 3.65, 32.56], [3.33, 5.19, 30.54], [3.86, 3.65, 28.32], [3.26, 5.28, 26.36]], "largest_force_eV_per_A": 0.033}, "run_times": ["structure search with the learned potential PET-MAD and D3 (114 atoms): 141 s on 16 vCPUs (AMD EPYC).", "r²SCAN+rVV10 potentials and edges of a bulk crystal in our DFT code (6 atoms): 11 s on 16 vCPUs (AMD EPYC).", "HSE06 band edges of a bulk crystal in our DFT code (6 atoms): 9 s on 16 vCPUs (AMD EPYC).", "r²SCAN+rVV10 relaxation of a slab in our DFT code, 3 runs (42 to 114 atoms): 132 to 789 s each on 16 vCPUs (Intel Xeon).", "r²SCAN+rVV10 single point of a slab in our DFT code, 3 runs (42 to 114 atoms): 35 to 380 s each on 16 vCPUs (Intel Xeon)."]}